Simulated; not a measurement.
{"material": "P6₃/mmc Al₅C₃N(0001) on I4₁/amd ZrSiO₄(100)", "family": "junctions of semiconductors and insulators", "design": {"substrate": "ZrSiO4", "film": "Al5C3N", "fit": 1}, "method": "One abrupt interface between two stoichiometric slabs in vacuum, at 0 K, with the film strained to the substrate. Indices are on the axes of each space group's standard setting. Each crystal was relaxed beforehand in r²SCAN+rVV10 in VASP. The learned potential PET-MAD ranked its faces and endings, and with D3 chose the arrangement, and but for magnetic metals and some other magnets set the film's thinning and inner displacements and each slab's far face, which DFT holds as they are. r²SCAN+rVV10 in our DFT code (PAW, 480 eV, dipole correction) relaxed up to 6 Å on each side of the interface, and the same atoms of each slab alone, for up to three pairs of endings. The values are those of the pair with the highest work of separation less the cost of its two cuts, which is the potential's less what the bare slabs gain in DFT. Band edges are those of the unstrained bulk crystals in HSE06, plus any spin–orbit shift from r²SCAN in VASP, lined up by the atoms' potentials in each slab's middle, and followed to the interface along any field there.", "check_against_measurements": {"summary": "The valence offsets were compared with published measurements on 103 pairs, whatever face was measured, and the conduction offsets on 40, many of them derived from measured gaps. They were 0.91 and 0.93 eV off (root mean square). Half of the valence offsets were within 0.38 eV, but 19 missed by over 1 eV, and the worst by 3.9 eV. Sorted afterwards, those with a face that is said to be made neutral by a partly filled plane, or with a warning of a field, did no better than predicting no change, and those with a gap of over 6 eV were about 1.2 eV off. The work and the dipole are unchecked. About a fifth of the library was added after this comparison: most of its magnets, ordered alloys and semimetals, every crystal of over 24 atoms, and those with Pr, Nd or a noble gas.", "properties": {"valence offset": {"bar": "missed, with a mean error in a change of 0.92 eV, against a bar of 0.35 and 1.76 for predicting no change", "least_change_taken_as_resolved": "0.95 eV"}, "conduction offset": {"bar": "missed, with a mean error in a change of 0.70 eV, against a bar of 0.35 and 1.42 for predicting no change", "least_change_taken_as_resolved": "0.95 eV"}}}, "warnings": ["Nothing tests how far the two crystals would react in time, or whether this interface could be grown. Other faces, endings or oxygen contents can give very different values."], "substrate": {"formula": "ZrSiO4", "space_group": "I4_1/amd", "lattice_lengths_A": [6.605, 6.605, 5.99], "face": "(100)", "cells_in_the_ending": 1, "outer_planes_before_relaxing": "O₂, Zr₂Si₂O₄ at 1.2 Å, O₂ at 2.4 Å", "on_the_relaxed_bare_face": "each element's outermost atom lies at a depth of 0.0 Å for O, 1.1 Å for Si and 1.2 Å for Zr", "hse06_gap_eV": 6.49, "r2scan_rvv10_gap_without_spin_orbit_coupling_eV": 5.27, "spin_orbit_coupling_included": true, "bare_ionisation_energy_eV": 9.0, "bare_electron_affinity_eV": 2.51}, "film": {"formula": "Al5C3N", "space_group": "P6_3/mmc", "lattice_lengths_A": [3.322, 3.322, 20.757], "face": "(0001)", "cells_in_the_ending": 1, "outer_planes_before_relaxing": "AlC, Al at 2.2 Å", "on_the_relaxed_bare_face": "each element's outermost atom lies at a depth of 0.0 Å for Al, 0.2 Å for C and 8.3 Å for N", "note": "The lattice lengths are the unstrained crystal's, and the bare levels the strained film's.", "hse06_gap_eV": 2.3, "r2scan_rvv10_gap_without_spin_orbit_coupling_eV": 1.8, "spin_orbit_coupling_included": false, "bare_ionisation_energy_eV": 5.09, "bare_electron_affinity_eV": 2.79}, "fit": "4 cells of Al₅C₃N(0001) on 1 of ZrSiO₄(100), with [1-100] along [001], in 39.6 Å² and 144 atoms; the film is strained by +4.1% and −0.6% in the plane and −0.6% along its normal", "values": {"valence_offset_eV": 4.2, "conduction_offset_eV": 0.01, "work_of_separation_J_per_m2": 1.02, "shortest_distance_across_A": 1.88, "interface_dipole_eV": 0.28, "alignment": "between types I and II, as the two conduction edges are nearly level"}, "standard_errors": {"valence_offset_eV": 0.25, "conduction_offset_eV": 0.25, "interface_dipole_eV": 0.07, "shortest_distance_across_A": 0.01}, "definitions": {"valence_offset_eV": "The film's valence edge less the substrate's.", "conduction_offset_eV": "The film's conduction edge less the substrate's.", "work_of_separation_J_per_m2": "The energy to part the interface into two relaxed slabs, with the film still strained.", "shortest_distance_across_A": "The shortest distance between an atom of the substrate and one of the film.", "interface_dipole_eV": "How far joining raises the film's levels against the substrate's, from where a common vacuum level puts them.", "standard_errors": "Rough allowances for tied endings, a field in a slab, charge in r²SCAN's bands or a semimetal's gap on the k-mesh. They aren't statistical, and leave out the method's own error."}, "search": ["the learned potential PET-MAD, with D3's dispersion, relaxed 32 placings of 2 pairs of endings, and has a work of separation of 1.22 J/m² for this one", "ZrSiO₄ ends, before relaxing and in one cell of its face, in O₂, Zr₂Si₂O₄ at 1.2 Å, O₂ at 2.4 Å", "Al₅C₃N ends, before relaxing and in one cell of its face, in AlC, Al at 2.2 Å"], "other_endings": ["in the same DFT with Al₅C₃N ending in AlN, AlC at 2.1 Å, which ranks 0.00 J/m² behind: valence offset +3.69 eV, conduction offset −0.50 eV, dipole +0.13 eV and work of separation 1.02 J/m², with a bare ionisation energy of 5.45 eV for Al₅C₃N and Al–O nearest across (its joined cell's furthest atom, of N, moved 0.36 Å)", "another pair of endings ties with the first, in this ranking or in the potential's alone, so its values could have come first"], "bonding": "shortest distance across 1.88 Å (Al–O, the film's atom first); contacts within 1.17 times their covalent radii and 0.7 Å of both atoms' shortest: Al–O 5.1 per nm² at 1.88–1.92 Å", "structure": {"cell_A": [[5.99, 0.0, 0.0], [0.0, 6.605, 0.0], [0.0, 0.0, 53.76]], "symbols": "O O Zr Zr Si Si O O O O O O O O Zr Zr Si Si O O O O O O O O Zr Zr Si Si O O O O O O O O Zr Zr Si Si O O O O O O O O Zr Zr Si Si O O O O O O O O Zr Zr Si Si O O O O O O Al N Al C Al C Al C Al Al N Al C Al C Al C Al Al N Al C Al C Al C Al Al N Al C Al C Al C Al Al N Al C Al C Al C Al Al N Al C Al C Al C Al Al N Al C Al C Al C Al Al N Al C Al C Al C Al", "substrate_atoms": 72, "positions_from_the_learned_potential_A": [[4.75, 3.3, 7.1], [5.73, 6.6, 7.1], [1.43, 6.6, 8.31], [3.07, 3.3, 8.32], [5.96, 3.3, 8.15], [4.52, 6.6, 8.15], [1.11, 2.11, 8.14], [3.39, 1.19, 8.14], [1.11, 4.49, 8.14], [3.39, 5.41, 8.14], [5.5, 6.6, 9.5], [4.98, 3.3, 9.5], [1.9, 6.6, 10.35], [2.59, 3.3, 10.35], [4.51, 3.3, 11.57], [5.97, 6.61, 11.57], [2.99, 6.6, 11.57], [1.51, 3.3, 11.57], [4.06, 5.38, 11.57], [0.44, 4.52, 11.57], [4.06, 1.22, 11.57], [0.44, 2.08, 11.57], [2.57, 3.3, 12.79], [1.92, 0.0, 12.79], [4.92, 3.3, 13.65], [5.57, 0.0, 13.65], [1.5, 0.0, 14.87], [2.99, 3.3, 14.87], [0.0, 3.3, 14.87], [4.49, 0.0, 14.87], [1.07, 2.08, 14.87], [3.42, 1.22, 14.87], [1.07, 4.52, 14.87], [3.42, 5.39, 14.87], [5.57, 0.0, 16.09], [4.92, 3.3, 16.09], [1.92, 0.0, 16.96], [2.57, 3.3, 16.96], [4.49, 3.3, 18.18], [0.0, 0.0, 18.18], [2.99, 0.0, 18.18], [1.5, 3.3, 18.18], [4.07, 5.39, 18.18], [0.42, 4.52, 18.18], [4.07, 1.22, 18.18], [0.42, 2.08, 18.18], [2.57, 3.3, 19.39], [1.92, 0.0, 19.39], [4.92, 3.3, 20.26], [5.57, 0.0, 20.26], [1.51, 0.0, 21.44], [2.99, 3.3, 21.43], [0.0, 3.3, 21.46], [4.5, 0.0, 21.47], [1.06, 2.08, 21.49], [3.43, 1.22, 21.49], [1.06, 4.52, 21.49], [3.43, 5.39, 21.49], [5.57, 0.0, 22.71], [4.91, 3.31, 22.69], [1.95, 6.6, 23.55], [2.56, 3.31, 23.53], [4.46, 3.3, 24.7], [0.02, 0.0, 24.74], [3.0, 6.61, 24.8], [1.48, 3.3, 24.76], [4.1, 5.4, 24.84], [0.39, 4.51, 24.77], [4.1, 1.21, 24.84], [0.39, 2.1, 24.77], [2.56, 3.3, 25.94], [1.87, 0.0, 25.94], [3.04, 4.95, 46.52], [2.02, 3.3, 46.66], [2.02, 3.3, 44.65], [3.05, 4.95, 44.34], [3.04, 4.96, 42.43], [2.08, 3.31, 41.45], [4.1, 3.31, 40.46], [4.07, 3.31, 38.54], [2.11, 3.31, 38.26], [4.08, 3.31, 36.29], [2.11, 3.31, 36.29], [2.11, 3.31, 34.32], [4.07, 3.31, 34.04], [4.12, 3.3, 32.11], [2.04, 3.3, 31.16], [2.98, 4.96, 30.17], [3.04, 4.97, 28.28], [2.12, 3.3, 27.78], [3.04, 1.65, 46.52], [2.02, 6.6, 46.66], [2.02, 0.0, 44.65], [3.05, 1.65, 44.34], [3.04, 1.66, 42.43], [2.08, 0.0, 41.45], [4.1, 0.0, 40.46], [4.07, 0.0, 38.54], [2.11, 0.0, 38.26], [4.08, 0.0, 36.29], [2.11, 0.0, 36.29], [2.11, 0.0, 34.32], [4.07, 0.0, 34.04], [4.11, 6.6, 32.11], [2.04, 0.0, 31.17], [2.98, 1.65, 30.17], [3.04, 1.64, 28.28], [2.03, 6.6, 27.81], [0.04, 6.61, 46.52], [5.01, 4.95, 46.66], [5.01, 4.95, 44.65], [0.06, 6.6, 44.34], [0.04, 0.0, 42.43], [5.07, 4.96, 41.45], [1.11, 4.96, 40.46], [1.08, 4.96, 38.54], [5.11, 4.96, 38.26], [1.08, 4.96, 36.29], [5.11, 4.96, 36.29], [5.11, 4.96, 34.32], [1.08, 4.96, 34.04], [1.08, 4.95, 32.13], [5.08, 4.95, 31.14], [0.06, 0.0, 30.12], [0.03, 6.6, 28.15], [4.97, 4.95, 28.06], [0.04, 3.3, 46.52], [5.01, 1.65, 46.66], [5.01, 1.65, 44.65], [0.06, 3.3, 44.34], [0.04, 3.31, 42.43], [5.07, 1.66, 41.45], [1.11, 1.65, 40.46], [1.08, 1.65, 38.54], [5.11, 1.65, 38.26], [1.08, 1.66, 36.29], [5.11, 1.65, 36.29], [5.11, 1.65, 34.32], [1.08, 1.65, 34.04], [1.08, 1.65, 32.13], [5.08, 1.65, 31.14], [0.08, 3.3, 30.1], [0.07, 3.3, 28.12], [4.97, 1.65, 28.06]], "relaxed_positions_A": [[4.75, 3.3, 7.1], [5.73, 6.6, 7.1], [1.43, 6.6, 8.31], [3.07, 3.3, 8.32], [5.96, 3.3, 8.15], [4.52, 6.6, 8.15], [1.11, 2.11, 8.14], [3.39, 1.19, 8.14], [1.11, 4.49, 8.14], [3.39, 5.41, 8.14], [5.5, 6.6, 9.5], [4.98, 3.3, 9.5], [1.9, 6.6, 10.35], [2.59, 3.3, 10.35], [4.51, 3.3, 11.57], [5.97, 6.61, 11.57], [2.99, 6.6, 11.57], [1.51, 3.3, 11.57], [4.06, 5.38, 11.57], [0.44, 4.52, 11.57], [4.06, 1.22, 11.57], [0.44, 2.08, 11.57], [2.57, 3.3, 12.79], [1.92, 0.0, 12.79], [4.92, 3.3, 13.65], [5.57, 0.0, 13.65], [1.5, 0.0, 14.87], [2.99, 3.3, 14.87], [0.0, 3.3, 14.87], [4.49, 0.0, 14.87], [1.07, 2.08, 14.87], [3.42, 1.22, 14.87], [1.07, 4.52, 14.87], [3.42, 5.39, 14.87], [5.57, 0.0, 16.09], [4.92, 3.3, 16.09], [1.92, 0.0, 16.96], [2.57, 3.3, 16.96], [4.49, 3.3, 18.18], [0.0, 0.0, 18.18], [2.99, 0.0, 18.18], [1.5, 3.3, 18.18], [4.07, 5.39, 18.18], [0.42, 4.52, 18.18], [4.07, 1.22, 18.18], [0.42, 2.08, 18.18], [2.57, 3.3, 19.39], [1.92, 0.0, 19.39], [4.92, 3.3, 20.26], [5.57, 0.0, 20.26], [1.51, -0.0, 21.48], [2.99, 3.3, 21.46], [-0.0, 3.3, 21.48], [4.51, -0.0, 21.49], [1.07, 2.08, 21.47], [3.43, 1.22, 21.48], [1.07, 4.52, 21.47], [3.43, 5.39, 21.48], [5.58, -0.0, 22.72], [4.91, 3.3, 22.7], [1.98, 6.61, 23.54], [2.56, 3.3, 23.52], [4.47, 3.3, 24.75], [0.04, 0.0, 24.82], [3.02, 6.61, 24.8], [1.48, 3.3, 24.74], [4.11, 5.4, 24.85], [0.39, 4.51, 24.75], [4.11, 1.21, 24.85], [0.39, 2.1, 24.75], [2.58, 3.3, 25.9], [1.87, 0.0, 25.92], [3.0, 4.95, 46.45], [1.98, 3.3, 46.59], [1.98, 3.3, 44.58], [3.02, 4.95, 44.27], [3.0, 4.96, 42.36], [2.04, 3.3, 41.37], [4.07, 3.3, 40.38], [4.04, 3.3, 38.47], [2.08, 3.3, 38.18], [4.04, 3.3, 36.21], [2.08, 3.3, 36.21], [2.08, 3.3, 34.24], [4.04, 3.3, 33.96], [4.09, 3.3, 32.03], [1.98, 3.3, 31.07], [2.92, 4.96, 30.1], [2.99, 4.97, 28.22], [2.08, 3.3, 27.75], [3.0, 1.65, 46.45], [1.98, 6.6, 46.59], [1.98, -0.0, 44.58], [3.02, 1.65, 44.27], [3.0, 1.65, 42.36], [2.04, 0.0, 41.37], [4.07, 0.0, 40.38], [4.04, -0.0, 38.47], [2.08, -0.0, 38.18], [4.04, 0.0, 36.21], [2.08, 0.0, 36.21], [2.08, 0.0, 34.24], [4.04, -0.0, 33.96], [4.08, 6.61, 32.04], [1.98, 0.0, 31.08], [2.92, 1.65, 30.1], [2.99, 1.64, 28.22], [2.0, 6.61, 27.8], [0.01, 6.6, 46.45], [4.98, 4.95, 46.59], [4.98, 4.95, 44.58], [0.02, 6.6, 44.27], [0.0, 0.0, 42.36], [5.03, 4.95, 41.37], [1.07, 4.95, 40.38], [1.04, 4.95, 38.47], [5.07, 4.95, 38.18], [1.05, 4.95, 36.21], [5.07, 4.95, 36.21], [5.07, 4.95, 34.24], [1.04, 4.95, 33.96], [1.03, 4.95, 32.06], [5.05, 4.95, 31.04], [0.02, 0.0, 30.03], [-0.02, 6.61, 28.04], [4.91, 4.95, 28.0], [0.01, 3.3, 46.45], [4.98, 1.65, 46.59], [4.98, 1.65, 44.58], [0.02, 3.3, 44.27], [0.0, 3.3, 42.36], [5.03, 1.65, 41.37], [1.07, 1.65, 40.38], [1.04, 1.65, 38.47], [5.07, 1.65, 38.18], [1.05, 1.65, 36.21], [5.07, 1.65, 36.21], [5.07, 1.65, 34.24], [1.04, 1.65, 33.96], [1.03, 1.65, 32.06], [5.05, 1.65, 31.04], [0.03, 3.3, 30.01], [0.01, 3.3, 28.01], [4.91, 1.65, 28.0]], "largest_force_eV_per_A": 0.04}, "run_times": ["structure search with the learned potential PET-MAD and D3 (144 atoms): 345 s on 16 vCPUs (AMD EPYC).", "r²SCAN+rVV10 potentials and edges of a bulk crystal in our DFT code, 2 runs (12 to 18 atoms): 5 to 10 s each on 16 vCPUs (AMD EPYC).", "HSE06 band edges of a bulk crystal in our DFT code, 2 runs (12 to 18 atoms): 8 to 9 s each on 16 vCPUs (AMD EPYC).", "r²SCAN+rVV10 relaxation of a slab in our DFT code, 5 runs (72 to 144 atoms): 44 to 1,336 s each on 16 vCPUs (AMD EPYC, Intel Xeon).", "r²SCAN+rVV10 single point of a slab in our DFT code, 5 runs (72 to 144 atoms): 15 to 164 s each on 16 vCPUs (AMD EPYC, Intel Xeon)."]}